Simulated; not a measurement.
{"material": "Ia-3 Lu₂O₃(100) on Pmc2₁ ScAlN₂(010) [wurtzite (10-10)]", "family": "junctions of semiconductors and insulators", "design": {"substrate": "ScAlN2", "film": "Lu2O3", "fit": 1}, "method": "One abrupt interface between two stoichiometric slabs in vacuum, at 0 K, with the film strained to the substrate. Indices are on the axes of each space group's standard setting. Each crystal was relaxed beforehand in r²SCAN+rVV10 in VASP. The learned potential PET-MAD ranked its faces and endings, and with D3 chose the arrangement, and but for magnetic metals and some other magnets set the film's thinning and inner displacements and each slab's far face, which DFT holds as they are. r²SCAN+rVV10 in our DFT code (PAW, 480 eV, dipole correction) relaxed up to 6 Å on each side of the interface, and the same atoms of each slab alone, for up to three pairs of endings. The values are those of the pair with the highest work of separation less the cost of its two cuts, which is the potential's less what the bare slabs gain in DFT. Band edges are those of the unstrained bulk crystals in HSE06, plus any spin–orbit shift from r²SCAN in VASP, lined up by the atoms' potentials in each slab's middle, and followed to the interface along any field there.", "check_against_measurements": {"summary": "The valence offsets were compared with published measurements on 103 pairs, whatever face was measured, and the conduction offsets on 40, many of them derived from measured gaps. They were 0.91 and 0.93 eV off (root mean square). Half of the valence offsets were within 0.38 eV, but 19 missed by over 1 eV, and the worst by 3.9 eV. Sorted afterwards, those with a face that is said to be made neutral by a partly filled plane, or with a warning of a field, did no better than predicting no change, and those with a gap of over 6 eV were about 1.2 eV off. The work and the dipole are unchecked. About a fifth of the library was added after this comparison: most of its magnets, ordered alloys and semimetals, every crystal of over 24 atoms, and those with Pr, Nd or a noble gas.", "properties": {"valence offset": {"bar": "missed, with a mean error in a change of 0.92 eV, against a bar of 0.35 and 1.76 for predicting no change", "least_change_taken_as_resolved": "0.95 eV"}, "conduction offset": {"bar": "missed, with a mean error in a change of 0.70 eV, against a bar of 0.35 and 1.42 for predicting no change", "least_change_taken_as_resolved": "0.95 eV"}}}, "warnings": ["Under this face, ScAlN₂'s ordered cell has planes with unlike shares of Sc and Al, where a random alloy's are alike. So its bare levels and the values belong to this ordering and ending, and needn't be the alloy's.", "The 4f electrons of Lu are held in the core, as for a trivalent atom, by pslibrary's PAW files with an added f projector that was set by agreement with VASP.", "ScAlN₂ is a small ordered cell, which stands for a crystal whose mixed atoms are usually disordered. Its gap and band edges may differ from a random one's by a few tenths of an eV.", "Only those faces of Lu₂O₃ that have small cells were tried, so it may have one of lower energy.", "Nothing tests how far the two crystals would react in time, or whether this interface could be grown. Other faces, endings or oxygen contents can give very different values."], "caution": "Some of these results are doubtful; see the notes after them.", "substrate": {"formula": "ScAlN2", "space_group": "Pmc2_1", "face": "(010)", "cells_in_the_ending": 1, "outer_planes_before_relaxing": "ScN, AlN at 1.0 Å, AlN at 2.8 Å", "on_the_relaxed_bare_face": "each element's outermost atom lies at a depth of 0.0 Å for Sc, 0.0 Å for N and 0.9 Å for Al", "hse06_gap_eV": 4.21, "r2scan_rvv10_gap_without_spin_orbit_coupling_eV": 3.37, "spin_orbit_coupling_included": false, "bare_ionisation_energy_eV": 4.51, "bare_electron_affinity_eV": 0.3}, "film": {"formula": "Lu2O3", "space_group": "Ia-3", "face": "(100)", "cells_in_the_ending": 1, "outer_planes_before_relaxing": "O, Lu₂ at 1.2 Å, Lu₂ at 1.6 Å, O₇ at 2.4 Å (the cut goes through a plane of O₈, and leaves it partly filled, with O)", "on_the_relaxed_bare_face": "each element's outermost atom lies at a depth of 0.0 Å for O and 1.0 Å for Lu", "note": "The lattice lengths are the unstrained crystal's, and the bare levels the strained film's.", "hse06_gap_eV": 5.72, "r2scan_rvv10_gap_without_spin_orbit_coupling_eV": 4.64, "spin_orbit_coupling_included": true, "bare_ionisation_energy_eV": 5.21, "bare_electron_affinity_eV": -0.5}, "fit": "1 cell of Lu₂O₃(100) on 6 of ScAlN₂(010), with [010] along [001], in 98.3 Å² and 352 atoms; the film is strained by −2.7% and −3.6% in the plane and +3.3% along its normal", "values": {"valence_offset_eV": -1.17, "conduction_offset_eV": 0.34, "work_of_separation_J_per_m2": 1.99, "shortest_distance_across_A": 2.0, "interface_dipole_eV": -0.47, "alignment": "straddling (type I), with the lower conduction edge in ScAlN₂ and the higher valence edge in ScAlN₂"}, "standard_errors": {}, "definitions": {"valence_offset_eV": "The film's valence edge less the substrate's.", "conduction_offset_eV": "The film's conduction edge less the substrate's.", "work_of_separation_J_per_m2": "The energy to part the interface into two relaxed slabs, with the film still strained.", "shortest_distance_across_A": "The shortest distance between an atom of the substrate and one of the film.", "interface_dipole_eV": "How far joining raises the film's levels against the substrate's, from where a common vacuum level puts them."}, "search": ["the learned potential PET-MAD, with D3's dispersion, relaxed 30 placings of 2 pairs of endings, and has a work of separation of 2.02 J/m² for this one", "ScAlN₂ ends, before relaxing and in one cell of its face, in ScN, AlN at 1.0 Å, AlN at 2.8 Å", "Lu₂O₃ ends, before relaxing and in one cell of its face, in O, Lu₂ at 1.2 Å, Lu₂ at 1.6 Å, O₇ at 2.4 Å (the cut goes through a plane of O₈, and leaves it partly filled, with O)", "ScAlN₂'s indices are on its ordered cell's axes, and its (010) is the (10-10) face of its parent wurtzite"], "other_endings": ["in the same DFT with Lu₂O₃ ending in O₂, Lu₂ at 1.2 Å, Lu₂ at 1.6 Å, O₆ at 2.4 Å (the cut goes through a plane of O₈, and leaves it partly filled, with O₂), which ranks 0.11 J/m² behind: valence offset −1.77 eV, conduction offset −0.26 eV, dipole +1.52 eV and work of separation 1.99 J/m², with a bare ionisation energy of 7.80 eV for Lu₂O₃ and O–Sc nearest across (its joined cell's furthest atom, of O, moved 3.83 Å; less sure, for states deep in a bare slab's gap, a rearranged joined cell and an unsettled relaxation)"], "bonding": "shortest distance across 2.00 Å (O–Sc, the film's atom first); contacts within 1.17 times their covalent radii and 0.7 Å of both atoms' shortest: O–Sc 6.1 per nm² at 2.00–2.31 Å, Lu–N 8.1 per nm² at 2.28–2.88 Å, Lu–Al 3.1 per nm² at 2.72–2.92 Å", "structure": {"cell_A": [[0.0, 9.868, 0.0], [-9.965, 0.0, 0.0], [0.0, 0.0, 60.48]], "symbols": "Sc N Al N N Al N Sc Sc N Al N N Al N Sc Sc N Al N N Al N Sc Sc N Al N N Al N Sc Sc N Al N N Al N Sc Sc N Al N N Al N Sc Sc N Al N N Al N Sc Sc N Al N N Al N Sc Sc N Al N N Al N Sc Sc N Al N N Al N Sc Sc N Al N N Al N Sc Sc N Al N N Al N Sc Sc N Al N N Al N Sc Sc N Al N N Al N Sc Sc N Al N N Al N Sc Sc N Al N N Al N Sc Sc N Al N N Al N Sc Sc N Al N N Al N Sc Sc N Al N N Al N Sc Sc N Al N N Al N Sc Sc N Al N N Al N Sc Sc N Al N N Al N Sc Sc N Al N N Al N Sc Sc N Al N N Al N Sc O Lu Lu Lu Lu O O O O O O O O O O O Lu Lu Lu Lu Lu Lu Lu Lu O O O O O O O O O O O O Lu Lu Lu Lu Lu Lu Lu Lu O O O O O O O O O O O O Lu Lu Lu Lu Lu Lu Lu Lu O O O O O O O O O O O O Lu Lu Lu Lu Lu Lu Lu Lu O O O O O O O O O O O O Lu Lu Lu Lu Lu Lu Lu Lu O O O O O O O O O O O O Lu Lu Lu Lu Lu Lu Lu Lu O O O O O O O O O O O O Lu Lu Lu Lu Lu Lu Lu Lu O O O O O O O O O O O Lu Lu Lu Lu O", "substrate_atoms": 192, "positions_from_the_learned_potential_A": [[-6.65, 9.84, 7.68], [-6.65, 2.86, 7.71], [-4.99, 2.43, 8.54], [-4.99, 0.51, 8.69], [-4.99, 2.97, 10.36], [-4.99, 4.84, 10.48], [-6.65, 0.31, 11.38], [-6.65, 2.47, 11.43], [-6.64, 0.0, 13.5], [-6.64, 2.77, 13.55], [-4.98, 2.38, 14.48], [-4.98, 0.5, 14.59], [-4.98, 2.96, 16.25], [-4.98, 4.84, 16.37], [-6.64, 0.31, 17.29], [-6.64, 2.47, 17.34], [-6.64, 0.0, 19.42], [-6.64, 2.77, 19.46], [-4.98, 2.38, 20.39], [-4.98, 0.5, 20.51], [-4.98, 2.96, 22.16], [-4.98, 4.84, 22.28], [-6.64, 0.31, 23.21], [-6.64, 2.47, 23.26], [-6.61, 0.05, 25.32], [-6.62, 2.77, 25.43], [-4.97, 2.43, 26.45], [-4.97, 0.56, 26.41], [-4.97, 2.92, 28.4], [-4.98, 4.89, 28.2], [-6.67, 0.18, 29.07], [-6.71, 2.18, 29.46], [-6.65, 4.9, 7.68], [-6.65, 7.8, 7.71], [-4.99, 7.37, 8.54], [-4.99, 5.45, 8.69], [-4.99, 7.9, 10.36], [-4.99, 9.78, 10.48], [-6.65, 5.24, 11.38], [-6.65, 7.41, 11.43], [-6.64, 4.94, 13.5], [-6.64, 7.71, 13.55], [-4.98, 7.31, 14.48], [-4.98, 5.43, 14.59], [-4.98, 7.9, 16.25], [-4.98, 9.78, 16.37], [-6.64, 5.24, 17.29], [-6.64, 7.4, 17.34], [-6.64, 4.94, 19.42], [-6.64, 7.71, 19.46], [-4.98, 7.31, 20.39], [-4.98, 5.43, 20.51], [-4.98, 7.9, 22.16], [-4.98, 9.78, 22.28], [-6.64, 5.24, 23.21], [-6.64, 7.4, 23.26], [-6.64, 4.9, 25.3], [-6.61, 7.74, 25.36], [-5.04, 7.29, 26.34], [-5.02, 5.4, 26.44], [-5.05, 7.91, 28.1], [-5.01, 9.82, 28.16], [-6.68, 5.24, 29.28], [-6.57, 7.86, 29.49], [-3.33, 9.84, 7.68], [-3.33, 2.86, 7.71], [-1.67, 2.43, 8.54], [-1.67, 0.51, 8.69], [-1.67, 2.97, 10.36], [-1.67, 4.84, 10.48], [-3.33, 0.31, 11.38], [-3.33, 2.47, 11.43], [-3.32, 0.0, 13.5], [-3.32, 2.77, 13.55], [-1.66, 2.38, 14.48], [-1.66, 0.5, 14.59], [-1.66, 2.96, 16.25], [-1.66, 4.84, 16.37], [-3.32, 0.31, 17.29], [-3.32, 2.47, 17.34], [-3.32, 0.0, 19.42], [-3.32, 2.77, 19.46], [-1.66, 2.38, 20.39], [-1.66, 0.5, 20.51], [-1.66, 2.96, 22.16], [-1.66, 4.84, 22.28], [-3.32, 0.31, 23.21], [-3.32, 2.47, 23.26], [-3.33, 9.86, 25.34], [-3.35, 2.86, 25.43], [-1.65, 2.47, 26.29], [-1.64, 0.65, 26.24], [-1.7, 2.8, 28.2], [-1.79, 4.65, 28.17], [-3.3, 0.21, 29.01], [-3.25, 2.18, 29.5], [-3.33, 4.9, 7.68], [-3.33, 7.8, 7.71], [-1.67, 7.37, 8.54], [-1.67, 5.45, 8.69], [-1.67, 7.9, 10.36], [-1.67, 9.78, 10.48], [-3.33, 5.24, 11.38], [-3.33, 7.41, 11.43], [-3.32, 4.94, 13.5], [-3.32, 7.71, 13.55], [-1.66, 7.31, 14.48], [-1.66, 5.43, 14.59], [-1.66, 7.9, 16.25], [-1.66, 9.78, 16.37], [-3.32, 5.24, 17.29], [-3.32, 7.4, 17.34], [-3.32, 4.94, 19.42], [-3.32, 7.71, 19.46], [-1.66, 7.31, 20.39], [-1.66, 5.43, 20.51], [-1.66, 7.9, 22.16], [-1.66, 9.78, 22.28], [-3.32, 5.24, 23.21], [-3.32, 7.4, 23.26], [-3.35, 4.96, 25.32], [-3.44, 7.64, 25.29], [-1.76, 7.29, 26.04], [-1.64, 5.44, 26.47], [-1.77, 8.2, 27.55], [-1.59, 0.15, 28.02], [-3.31, 5.31, 29.14], [-3.15, 7.91, 28.93], [-0.01, 9.84, 7.68], [-0.01, 2.86, 7.71], [-8.31, 2.43, 8.54], [-8.31, 0.51, 8.69], [-8.31, 2.97, 10.36], [-8.31, 4.84, 10.48], [-0.0, 0.31, 11.38], [-0.0, 2.47, 11.43], [0.0, 0.0, 13.5], [0.0, 2.77, 13.55], [-8.3, 2.38, 14.48], [-8.3, 0.5, 14.59], [-8.3, 2.96, 16.25], [-8.3, 4.84, 16.37], [0.0, 0.31, 17.29], [0.0, 2.47, 17.34], [0.0, 0.0, 19.42], [0.0, 2.77, 19.46], [-8.3, 2.38, 20.39], [-8.3, 0.5, 20.51], [-8.3, 2.96, 22.16], [-8.3, 4.84, 22.28], [0.0, 0.31, 23.21], [0.0, 2.47, 23.26], [-9.96, 9.82, 25.3], [-9.92, 2.87, 25.4], [-8.3, 2.35, 26.33], [-8.31, 0.47, 26.36], [-8.24, 2.87, 28.13], [-8.16, 4.73, 28.11], [-9.94, 0.45, 29.02], [-9.85, 2.55, 29.36], [-0.01, 4.9, 7.68], [-0.01, 7.8, 7.71], [-8.31, 7.37, 8.54], [-8.31, 5.45, 8.69], [-8.31, 7.9, 10.36], [-8.31, 9.78, 10.48], [-0.0, 5.24, 11.38], [-0.0, 7.41, 11.43], [0.0, 4.94, 13.5], [0.0, 7.71, 13.55], [-8.3, 7.31, 14.48], [-8.3, 5.43, 14.59], [-8.3, 7.9, 16.25], [-8.3, 9.78, 16.37], [0.0, 5.24, 17.29], [0.0, 7.4, 17.34], [0.0, 4.94, 19.42], [0.0, 7.71, 19.46], [-8.3, 7.31, 20.39], [-8.3, 5.43, 20.51], [-8.3, 7.9, 22.16], [-8.3, 9.78, 22.28], [0.0, 5.24, 23.21], [0.0, 7.4, 23.26], [-9.93, 4.99, 25.32], [-9.92, 7.61, 25.36], [-8.18, 7.35, 26.31], [-8.27, 5.46, 26.44], [-8.29, 7.89, 28.12], [-8.34, 9.79, 28.15], [-0.01, 5.1, 29.11], [-0.18, 7.08, 28.27], [-3.78, 0.17, 52.8], [-8.4, 1.19, 51.52], [-2.44, 1.24, 51.76], [-9.9, 4.09, 51.32], [-4.76, 8.96, 51.32], [-0.34, 2.07, 52.18], [-3.45, 7.43, 50.47], [-6.43, 0.7, 50.71], [-8.54, 5.51, 50.59], [-9.22, 9.79, 50.19], [-3.16, 2.77, 50.64], [-5.32, 4.22, 49.82], [-6.19, 7.74, 50.11], [-1.18, 5.04, 50.04], [-3.55, 0.28, 50.04], [-8.66, 2.77, 50.15], [-5.01, 1.94, 49.41], [-4.86, 6.32, 49.26], [-9.78, 6.39, 49.06], [-9.9, 1.48, 48.8], [-7.32, 4.35, 49.16], [-2.63, 8.6, 48.93], [-2.54, 3.83, 48.99], [-7.3, 9.16, 49.08], [-3.5, 5.24, 47.85], [-8.47, 7.75, 47.95], [-6.57, 2.81, 47.93], [-1.44, 0.26, 47.93], [-8.97, 5.03, 47.69], [-1.0, 2.98, 47.69], [-5.9, 0.16, 47.72], [-4.04, 7.85, 47.64], [-8.68, 0.57, 47.47], [-6.25, 5.62, 47.63], [-3.77, 2.48, 47.66], [-1.25, 7.37, 47.71], [-0.0, 8.88, 46.71], [-5.03, 4.04, 46.78], [-2.79, 6.49, 46.36], [-2.24, 1.57, 46.4], [-7.11, 1.52, 46.39], [-7.75, 6.46, 46.4], [-5.0, 8.95, 46.08], [-9.95, 4.0, 46.05], [-6.26, 7.4, 45.2], [-8.68, 2.46, 45.2], [-1.28, 5.54, 45.2], [-3.69, 0.61, 45.2], [-5.94, 2.95, 45.11], [-4.01, 5.05, 45.1], [-8.99, 7.89, 45.11], [-0.96, 0.12, 45.11], [-1.43, 2.82, 44.79], [-6.41, 0.25, 44.79], [-8.52, 5.18, 44.79], [-3.54, 7.75, 44.79], [-9.96, 6.47, 43.73], [-9.96, 1.54, 43.73], [-4.98, 1.54, 43.73], [-4.98, 6.47, 43.73], [-2.48, 9.27, 43.73], [-7.47, 3.66, 43.73], [-7.47, 8.6, 43.73], [-2.48, 4.34, 43.73], [-8.52, 0.25, 42.67], [-3.54, 2.82, 42.67], [-1.43, 7.75, 42.67], [-6.41, 5.18, 42.67], [-4.01, 0.12, 42.35], [-5.94, 7.89, 42.35], [-0.96, 5.05, 42.35], [-8.99, 2.95, 42.35], [-3.69, 5.54, 42.26], [-1.28, 0.61, 42.26], [-8.68, 7.4, 42.26], [-6.26, 2.46, 42.26], [-4.98, 4.0, 41.43], [-9.96, 8.94, 41.43], [-7.79, 1.54, 41.08], [-7.14, 6.47, 41.08], [-2.16, 6.47, 41.08], [-2.81, 1.54, 41.08], [-9.96, 4.0, 40.74], [-4.98, 8.94, 40.74], [-1.28, 2.46, 39.91], [-3.69, 7.4, 39.91], [-6.26, 0.61, 39.91], [-8.68, 5.54, 39.91], [-0.96, 7.89, 39.82], [-8.99, 0.12, 39.82], [-4.01, 2.95, 39.82], [-5.94, 5.05, 39.82], [-6.41, 7.75, 39.5], [-1.43, 5.18, 39.5], [-3.54, 0.25, 39.5], [-8.52, 2.82, 39.5], [-4.98, 1.54, 38.44], [-4.98, 6.47, 38.44], [-9.96, 6.47, 38.44], [-9.96, 1.54, 38.44], [-7.47, 4.34, 38.44], [-2.48, 8.6, 38.44], [-2.48, 3.67, 38.44], [-7.47, 9.27, 38.44], [-3.54, 5.18, 37.38], [-8.52, 7.75, 37.38], [-6.41, 2.82, 37.38], [-1.43, 0.25, 37.38], [-8.99, 5.05, 37.06], [-0.96, 2.95, 37.06], [-5.94, 0.12, 37.06], [-4.01, 7.89, 37.06], [-8.68, 0.61, 36.97], [-6.26, 5.54, 36.97], [-3.69, 2.46, 36.97], [-1.28, 7.39, 36.97], [-9.94, 8.94, 36.13], [-4.98, 4.01, 36.13], [-2.84, 6.48, 35.8], [-2.16, 1.52, 35.8], [-7.14, 1.5, 35.74], [-7.74, 6.49, 35.78], [-4.96, 8.99, 35.42], [-9.91, 3.96, 35.46], [-6.25, 7.48, 34.62], [-8.67, 2.4, 34.52], [-1.27, 5.49, 34.75], [-3.67, 0.69, 34.44], [-5.85, 2.91, 34.41], [-4.04, 5.07, 34.54], [-8.89, 7.94, 34.55], [-0.92, 0.14, 34.51], [-1.45, 2.78, 34.26], [-6.35, 0.3, 34.07], [-8.42, 5.11, 34.23], [-3.56, 7.81, 34.24], [-9.94, 6.52, 33.36], [-0.06, 1.66, 32.93], [-4.96, 1.63, 32.98], [-5.02, 6.63, 33.09], [-2.36, 9.26, 33.21], [-7.45, 3.51, 33.09], [-7.43, 8.63, 32.94], [-2.51, 4.26, 33.26], [-8.69, 0.21, 32.19], [-3.52, 2.89, 31.66], [-1.41, 7.64, 32.35], [-6.47, 5.19, 32.2], [-5.83, 8.01, 31.56], [-0.68, 4.83, 32.15], [-8.84, 3.08, 31.29], [-3.59, 5.64, 31.91], [-1.49, 0.65, 31.72], [-8.69, 7.23, 31.58], [-6.13, 2.55, 31.43], [-4.99, 4.4, 30.88], [-0.1, 9.08, 30.91], [-8.41, 5.26, 30.83], [-1.82, 5.91, 30.8], [-1.27, 7.63, 29.87]], "relaxed_positions_A": [[-6.65, 9.84, 7.68], [-6.65, 2.86, 7.71], [-4.99, 2.43, 8.54], [-4.99, 0.51, 8.69], [-4.99, 2.97, 10.36], [-4.99, 4.84, 10.48], [-6.65, 0.31, 11.38], [-6.65, 2.47, 11.43], [-6.64, 0.0, 13.5], [-6.64, 2.77, 13.55], [-4.98, 2.38, 14.48], [-4.98, 0.5, 14.59], [-4.98, 2.96, 16.25], [-4.98, 4.84, 16.37], [-6.64, 0.31, 17.29], [-6.64, 2.47, 17.34], [-6.64, 0.0, 19.42], [-6.64, 2.77, 19.46], [-4.98, 2.38, 20.39], [-4.98, 0.5, 20.51], [-4.98, 2.96, 22.16], [-4.98, 4.84, 22.28], [-6.64, 0.31, 23.21], [-6.64, 2.47, 23.26], [-6.61, 0.04, 25.32], [-6.62, 2.77, 25.42], [-4.97, 2.42, 26.47], [-4.97, 0.55, 26.42], [-4.96, 2.92, 28.41], [-4.98, 4.89, 28.21], [-6.67, 0.19, 29.07], [-6.72, 2.19, 29.47], [-6.65, 4.9, 7.68], [-6.65, 7.8, 7.71], [-4.99, 7.37, 8.54], [-4.99, 5.45, 8.69], [-4.99, 7.9, 10.36], [-4.99, 9.78, 10.48], [-6.65, 5.24, 11.38], [-6.65, 7.41, 11.43], [-6.64, 4.94, 13.5], [-6.64, 7.71, 13.55], [-4.98, 7.31, 14.48], [-4.98, 5.43, 14.59], [-4.98, 7.9, 16.25], [-4.98, 9.78, 16.37], [-6.64, 5.24, 17.29], [-6.64, 7.4, 17.34], [-6.64, 4.94, 19.42], [-6.64, 7.71, 19.46], [-4.98, 7.31, 20.39], [-4.98, 5.43, 20.51], [-4.98, 7.9, 22.16], [-4.98, 9.78, 22.28], [-6.64, 5.24, 23.21], [-6.64, 7.4, 23.26], [-6.65, 4.89, 25.31], [-6.61, 7.74, 25.36], [-5.04, 7.28, 26.34], [-5.02, 5.39, 26.43], [-5.06, 7.89, 28.1], [-5.03, 9.8, 28.17], [-6.68, 5.23, 29.28], [-6.57, 7.81, 29.5], [-3.33, 9.84, 7.68], [-3.33, 2.86, 7.71], [-1.67, 2.43, 8.54], [-1.67, 0.51, 8.69], [-1.67, 2.97, 10.36], [-1.67, 4.84, 10.48], [-3.33, 0.31, 11.38], [-3.33, 2.47, 11.43], [-3.32, 0.0, 13.5], [-3.32, 2.77, 13.55], [-1.66, 2.38, 14.48], [-1.66, 0.5, 14.59], [-1.66, 2.96, 16.25], [-1.66, 4.84, 16.37], [-3.32, 0.31, 17.29], [-3.32, 2.47, 17.34], [-3.32, 0.0, 19.42], [-3.32, 2.77, 19.46], [-1.66, 2.38, 20.39], [-1.66, 0.5, 20.51], [-1.66, 2.96, 22.16], [-1.66, 4.84, 22.28], [-3.32, 0.31, 23.21], [-3.32, 2.47, 23.26], [-3.32, 9.87, 25.35], [-3.35, 2.86, 25.43], [-1.65, 2.46, 26.31], [-1.63, 0.64, 26.24], [-1.7, 2.8, 28.21], [-1.79, 4.65, 28.18], [-3.31, 0.2, 28.99], [-3.25, 2.16, 29.5], [-3.33, 4.9, 7.68], [-3.33, 7.8, 7.71], [-1.67, 7.37, 8.54], [-1.67, 5.45, 8.69], [-1.67, 7.9, 10.36], [-1.67, 9.78, 10.48], [-3.33, 5.24, 11.38], [-3.33, 7.41, 11.43], [-3.32, 4.94, 13.5], [-3.32, 7.71, 13.55], [-1.66, 7.31, 14.48], [-1.66, 5.43, 14.59], [-1.66, 7.9, 16.25], [-1.66, 9.78, 16.37], [-3.32, 5.24, 17.29], [-3.32, 7.4, 17.34], [-3.32, 4.94, 19.42], [-3.32, 7.71, 19.46], [-1.66, 7.31, 20.39], [-1.66, 5.43, 20.51], [-1.66, 7.9, 22.16], [-1.66, 9.78, 22.28], [-3.32, 5.24, 23.21], [-3.32, 7.4, 23.26], [-3.35, 4.95, 25.32], [-3.45, 7.64, 25.28], [-1.76, 7.28, 26.03], [-1.64, 5.43, 26.46], [-1.78, 8.18, 27.54], [-1.58, 0.12, 28.04], [-3.31, 5.33, 29.12], [-3.16, 7.88, 28.92], [-0.01, 9.84, 7.68], [-0.01, 2.86, 7.71], [-8.31, 2.43, 8.54], [-8.31, 0.51, 8.69], [-8.31, 2.97, 10.36], [-8.31, 4.84, 10.48], [-0.0, 0.31, 11.38], [-0.0, 2.47, 11.43], [0.0, 0.0, 13.5], [0.0, 2.77, 13.55], [-8.3, 2.38, 14.48], [-8.3, 0.5, 14.59], [-8.3, 2.96, 16.25], [-8.3, 4.84, 16.37], [0.0, 0.31, 17.29], [0.0, 2.47, 17.34], [0.0, 0.0, 19.42], [0.0, 2.77, 19.46], [-8.3, 2.38, 20.39], [-8.3, 0.5, 20.51], [-8.3, 2.96, 22.16], [-8.3, 4.84, 22.28], [0.0, 0.31, 23.21], [0.0, 2.47, 23.26], [-9.96, 9.83, 25.31], [-9.92, 2.86, 25.39], [-8.3, 2.34, 26.34], [-8.31, 0.46, 26.37], [-8.25, 2.86, 28.14], [-8.16, 4.72, 28.13], [-9.94, 0.43, 29.02], [-9.86, 2.53, 29.37], [-0.01, 4.9, 7.68], [-0.01, 7.8, 7.71], [-8.31, 7.37, 8.54], [-8.31, 5.45, 8.69], [-8.31, 7.9, 10.36], [-8.31, 9.78, 10.48], [-0.0, 5.24, 11.38], [-0.0, 7.41, 11.43], [0.0, 4.94, 13.5], [0.0, 7.71, 13.55], [-8.3, 7.31, 14.48], [-8.3, 5.43, 14.59], [-8.3, 7.9, 16.25], [-8.3, 9.78, 16.37], [0.0, 5.24, 17.29], [0.0, 7.4, 17.34], [0.0, 4.94, 19.42], [0.0, 7.71, 19.46], [-8.3, 7.31, 20.39], [-8.3, 5.43, 20.51], [-8.3, 7.9, 22.16], [-8.3, 9.78, 22.28], [0.0, 5.24, 23.21], [0.0, 7.4, 23.26], [-9.93, 4.98, 25.33], [-9.92, 7.62, 25.36], [-8.17, 7.34, 26.32], [-8.27, 5.46, 26.45], [-8.29, 7.89, 28.13], [-8.33, 9.78, 28.17], [0.0, 5.09, 29.12], [-0.18, 7.08, 28.28], [-3.78, 0.16, 52.73], [-8.4, 1.18, 51.45], [-2.44, 1.23, 51.68], [-9.9, 4.08, 51.24], [-4.76, 8.95, 51.24], [-0.34, 2.06, 52.11], [-3.45, 7.42, 50.4], [-6.43, 0.69, 50.63], [-8.54, 5.5, 50.52], [-9.22, 9.78, 50.12], [-3.16, 2.76, 50.56], [-5.32, 4.21, 49.75], [-6.2, 7.73, 50.04], [-1.18, 5.03, 49.97], [-3.55, 0.28, 49.97], [-8.66, 2.77, 50.08], [-5.01, 1.93, 49.34], [-4.86, 6.31, 49.19], [-9.78, 6.38, 48.99], [-9.9, 1.47, 48.73], [-7.33, 4.34, 49.09], [-2.63, 8.59, 48.86], [-2.54, 3.82, 48.92], [-7.31, 9.15, 49.0], [-3.5, 5.23, 47.78], [-8.47, 7.74, 47.87], [-6.57, 2.8, 47.86], [-1.44, 0.25, 47.86], [-8.97, 5.02, 47.62], [-1.0, 2.97, 47.62], [-5.9, 0.15, 47.64], [-4.04, 7.84, 47.56], [-8.68, 0.56, 47.39], [-6.25, 5.61, 47.56], [-3.77, 2.47, 47.59], [-1.25, 7.36, 47.64], [-0.0, 8.87, 46.64], [-5.04, 4.03, 46.71], [-2.79, 6.48, 46.29], [-2.24, 1.56, 46.33], [-7.11, 1.51, 46.31], [-7.75, 6.45, 46.33], [-5.0, 8.94, 46.01], [-9.95, 3.99, 45.98], [-6.26, 7.39, 45.13], [-8.68, 2.45, 45.13], [-1.28, 5.53, 45.13], [-3.69, 0.6, 45.13], [-5.94, 2.94, 45.03], [-4.01, 5.04, 45.03], [-8.99, 7.88, 45.03], [-0.96, 0.11, 45.03], [-1.43, 2.81, 44.72], [-6.41, 0.24, 44.72], [-8.52, 5.18, 44.72], [-3.54, 7.74, 44.72], [-9.96, 6.46, 43.66], [-9.96, 1.53, 43.66], [-4.98, 1.53, 43.66], [-4.98, 6.46, 43.66], [-2.49, 9.26, 43.66], [-7.47, 3.66, 43.66], [-7.47, 8.59, 43.66], [-2.49, 4.33, 43.66], [-8.52, 0.24, 42.59], [-3.54, 2.81, 42.59], [-1.43, 7.74, 42.59], [-6.41, 5.18, 42.59], [-4.01, 0.11, 42.28], [-5.94, 7.88, 42.28], [-0.96, 5.04, 42.28], [-8.99, 2.94, 42.28], [-3.69, 5.53, 42.19], [-1.28, 0.6, 42.19], [-8.68, 7.39, 42.19], [-6.26, 2.45, 42.19], [-4.98, 3.99, 41.36], [-9.96, 8.93, 41.36], [-7.79, 1.53, 41.01], [-7.14, 6.46, 41.01], [-2.16, 6.46, 41.01], [-2.81, 1.53, 41.01], [-9.96, 3.99, 40.67], [-4.98, 8.93, 40.67], [-1.28, 2.45, 39.84], [-3.69, 7.39, 39.84], [-6.26, 0.6, 39.84], [-8.68, 5.53, 39.84], [-0.96, 7.88, 39.74], [-8.99, 0.11, 39.74], [-4.01, 2.94, 39.75], [-5.94, 5.04, 39.74], [-6.41, 7.74, 39.43], [-1.43, 5.18, 39.43], [-3.54, 0.24, 39.43], [-8.52, 2.81, 39.43], [-4.98, 1.53, 38.37], [-4.98, 6.46, 38.37], [-9.96, 6.46, 38.37], [-9.96, 1.53, 38.37], [-7.47, 4.33, 38.37], [-2.49, 8.59, 38.37], [-2.49, 3.66, 38.37], [-7.47, 9.26, 38.37], [-3.54, 5.18, 37.3], [-8.52, 7.74, 37.3], [-6.41, 2.81, 37.3], [-1.43, 0.24, 37.3], [-8.99, 5.04, 36.99], [-0.96, 2.94, 36.99], [-5.94, 0.11, 36.99], [-4.01, 7.88, 36.99], [-8.68, 0.6, 36.9], [-6.26, 5.53, 36.9], [-3.69, 2.45, 36.9], [-1.28, 7.39, 36.9], [-9.94, 8.93, 36.08], [-4.98, 4.0, 36.08], [-2.84, 6.47, 35.74], [-2.16, 1.52, 35.74], [-7.14, 1.49, 35.69], [-7.75, 6.47, 35.73], [-4.97, 8.97, 35.35], [-9.92, 3.95, 35.4], [-6.26, 7.47, 34.57], [-8.66, 2.41, 34.48], [-1.29, 5.47, 34.7], [-3.68, 0.67, 34.4], [-5.86, 2.88, 34.39], [-4.05, 5.06, 34.5], [-8.91, 7.92, 34.51], [-0.92, 0.14, 34.49], [-1.43, 2.78, 34.21], [-6.36, 0.28, 34.04], [-8.45, 5.11, 34.18], [-3.57, 7.8, 34.2], [-9.96, 6.5, 33.34], [-0.04, 1.65, 32.91], [-4.98, 1.61, 32.97], [-5.02, 6.6, 33.08], [-2.34, 9.26, 33.21], [-7.43, 3.52, 33.07], [-7.45, 8.6, 32.94], [-2.51, 4.25, 33.23], [-8.72, 0.17, 32.2], [-3.54, 2.88, 31.68], [-1.4, 7.65, 32.33], [-6.46, 5.18, 32.19], [-5.85, 7.98, 31.57], [-0.7, 4.85, 32.12], [-8.84, 3.07, 31.31], [-3.59, 5.63, 31.9], [-1.48, 0.63, 31.73], [-8.72, 7.21, 31.58], [-6.14, 2.56, 31.44], [-4.99, 4.39, 30.88], [-0.13, 9.05, 30.93], [-8.43, 5.25, 30.84], [-1.83, 5.93, 30.8], [-1.28, 7.63, 29.85]], "largest_force_eV_per_A": 0.012}, "notes_on_the_results": {"known_limit": "Where our DFT code holds a lanthanide's 4f shell in the core, it uses pslibrary's PAW files with an added f projector. That projector was set by agreement with VASP, so a repeat in VASP isn't wholly independent. ", "warnings": ["Lu₂O₃'s bare levels, and so the dipole, are those of its partly filled plane, and may be far from a real surface's. So may the line-up, where the crystals hardly bond.", "The joined cell has rearranged, moving an atom of Lu in Lu₂O₃ by 1.8 Å, and another search could end elsewhere.", "Alone, the slab of Lu₂O₃ has rearranged, moving an atom of Lu by 2.1 Å, much as in the joined cell. Its bare levels are that slab's, and the work is measured against it."]}, "run_times": ["structure search with the learned potential PET-MAD and D3 (352 atoms): 1,112 s on 16 vCPUs (Intel Xeon).", "r²SCAN+rVV10 potentials and edges of a bulk crystal in our DFT code (8 atoms): 4 s on 16 vCPUs (AMD EPYC).", "HSE06 band edges of a bulk crystal in our DFT code (8 atoms): 5 s on 16 vCPUs (AMD EPYC).", "r²SCAN+rVV10 potentials and edges of a bulk crystal in our DFT code (40 atoms): 13 s on 16 vCPUs (AMD EPYC).", "HSE06 band edges of a bulk crystal in our DFT code (40 atoms): 102 s on 60 vCPUs (AMD EPYC).", "r²SCAN+rVV10 relaxation of a slab in our DFT code, 7 runs (160 to 352 atoms): 1,906 to 11,403 s each on 16 vCPUs (AMD EPYC, Intel Xeon).", "r²SCAN+rVV10 single point of a slab in our DFT code, 4 runs (160 to 352 atoms): 310 to 2,975 s each on 16 vCPUs (AMD EPYC, Intel Xeon).", "r²SCAN+rVV10 relaxation of a slab in our DFT code (192 atoms): 168 s on 16 vCPUs (AMD EPYC).", "r²SCAN+rVV10 single point of a slab in our DFT code (192 atoms): 77 s on 16 vCPUs (AMD EPYC)."]}